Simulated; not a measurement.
{"formula": "Rb2ZrSiO5", "space_group": "Pnma", "property": "band gap", "method": {"name": "HSE06, without phonons or spin–orbit coupling, but for the values that name the coupling", "program": "dft", "known_error": "In our tests on crystals other than halides to which it gave 4 to 6 eV, HSE06 missed 14 measured band gaps by 0.4 eV on average, nearly always too narrow, and 28 edges of absorption by as much, either way."}, "notes": ["Coordinates of k are in the reciprocal axes of the conventional cell."], "values": {"band_gap_eV": 5.31, "gap_type": "direct", "valence_top_at": "Γ", "conduction_bottom_at": "Γ", "least_direct_gap_eV": 5.31, "band_gap_with_spin_orbit_eV": 5.31}, "structure": {"cell": {"a": 12.488, "b": 5.81, "c": 7.189}, "sites": [["Rb", "4c", 0.0816, 0.25, 0.3096], ["Rb", "4c", 0.3066, 0.25, 0.5203], ["Zr", "4c", 0.0664, 0.25, 0.8269], ["Si", "4c", 0.3459, 0.25, 0.0277], ["O", "4a", 0, 0, 0], ["O", "4c", 0.2198, 0.25, 0.9613], ["O", "4c", 0.4273, 0.25, 0.8473], ["O", "8d", 0.1298, 0.5192, 0.6511]], "relaxed_in": "r²SCAN", "starting_structure": "a guess, made by putting other elements into another crystal's structure, and relaxing or resizing it with learned potentials"}, "ground_state": {"method": "r²SCAN", "program": "dft", "energy_above_hull_meV_per_atom": 0, "band_gap_eV": 4.24, "magnetic_order": "none"}, "notes_on_the_results": {"notes": ["The valence bands are as high at the zone-boundary point k = (0.5, 0, 0.5), to within 0.01 eV.", "Spin–orbit coupling doesn't change the gap in r²SCAN on this structure, and so is taken not to change HSE06's."]}, "run_times": {"this_property": ["HSE06 single point with band energies (36 atoms, 18 k-points, bands at 9 k-points): 53 s on 16 vCPUs (Intel Xeon).", "r²SCAN+SOC single point with band energies (36 atoms, 16 k-points, with a search for the band edges over many further k-points): 58 s on 16 vCPUs (Intel Xeon).", "Together these used 30 vCPU-minutes.", "Of these, the runs added for a study of the band edges with spin–orbit coupling (methods run: r²SCAN+SOC) used 15 vCPU-minutes.", "A calculation may also rest on runs that weren't added for it."]}}